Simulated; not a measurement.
{"material": "P6₃/mmc BN(0001) on I4/mcm AgAuF₄(101)", "family": "junctions of semiconductors and insulators", "design": {"substrate": "AgAuF4", "film": "BN", "fit": 1}, "method": "One abrupt interface between two stoichiometric slabs in vacuum, at 0 K, with the film strained to the substrate. Each crystal was relaxed beforehand in r²SCAN+rVV10 in VASP. The learned potential PET-MAD ranked its faces and endings, and with D3 chose the arrangement, and but for a ferromagnet set the film's thinning and inner displacements and each slab's far face, which DFT holds as they are. r²SCAN+rVV10 in our DFT code (PAW, 480 eV, dipole correction) relaxed up to 6 Å on each side of the interface, and the same atoms of each slab alone, for up to three pairs of endings. The values are those of the pair with the highest work of separation less what its two cuts cost in the potential. Band edges are those of the unstrained bulk crystals in HSE06, plus any spin–orbit shift from r²SCAN in VASP, lined up by the atoms' potentials in each slab's middle, and followed to the interface along any field there.", "check_against_measurements": {"summary": "The valence offsets were compared with published measurements on 103 pairs, whatever face was measured, and the conduction offsets on 40, many of them derived from measured gaps. They were 0.91 and 0.93 eV off (root mean square). Half of the valence offsets were within 0.38 eV, but 19 missed by over 1 eV, and the worst by 3.9 eV. Sorted afterwards, those with a face that is said to be made neutral by a partly filled plane, or with a warning of a field, did no better than predicting no change, and those with a gap of over 6 eV were about 1.2 eV off. The work and the dipole are unchecked. About a fifth of the library was added after this comparison: most of its magnets, ordered alloys and semimetals, every crystal of over 24 atoms, and those with Pr, Nd or a noble gas.", "properties": {"valence offset": {"bar": "missed, with a mean error in a change of 0.92 eV, against a bar of 0.35 and 1.76 for predicting no change", "least_change_taken_as_resolved": "0.95 eV"}, "conduction offset": {"bar": "missed, with a mean error in a change of 0.70 eV, against a bar of 0.35 and 1.42 for predicting no change", "least_change_taken_as_resolved": "0.95 eV"}}}, "known_limit": "Our DFT code often warns that a k-mesh, which is shifted off Γ, lacks the crystal's symmetry. For 107 bulk crystals with that warning, the HSE06 gaps were within 0.1 eV of VASP's. Its effect on the slabs is untested.", "warnings": ["AgAuF₄'s bare levels, and so the dipole, are those of its partly filled plane, and may be far from a real surface's.", "Nothing tests whether the two crystals would react, or whether this interface could be grown. Other faces, endings or oxygen contents can give very different values."], "caution": "Some of these results are doubtful; see the notes after them.", "substrate": {"formula": "AgAuF4", "space_group": "I4/mcm", "lattice_lengths_A": [5.623, 5.623, 10.803], "face": "(101)", "cells_in_the_ending": 2, "outer_planes_before_relaxing": "F, AuF at 1.4 Å, F at 1.7 Å, Ag₂F₂ at 2.6 Å", "hse06_gap_eV": 2.3, "spin_orbit_coupling_included": true, "bare_ionisation_energy_eV": 8.59, "bare_electron_affinity_eV": 6.29}, "film": {"formula": "BN", "space_group": "P6_3/mmc", "lattice_lengths_A": [2.502, 2.502, 6.471], "face": "(0001)", "cells_in_the_ending": 1, "outer_planes_before_relaxing": "BN, BN at 3.2 Å", "hse06_gap_eV": 5.52, "spin_orbit_coupling_included": false, "bare_ionisation_energy_eV": 6.98, "bare_electron_affinity_eV": 1.46}, "fit": "12 cells of BN(0001) on 2 of AgAuF₄(101), with [5-1-40] along [1-1-1], in 68.5 Å² and 264 atoms; the film is strained by +3.9% and +1.2% in the plane and +0.4% along its normal", "values": {"valence_offset_eV": 0.82, "conduction_offset_eV": 4.03, "work_of_separation_J_per_m2": 0.2, "shortest_distance_across_A": 2.7, "interface_dipole_eV": -0.8, "alignment": "staggered (type II), with the lower conduction edge in AgAuF₄ and the higher valence edge in BN"}, "standard_errors": {}, "definitions": {"valence_offset_eV": "The film's valence edge less the substrate's.", "conduction_offset_eV": "The film's conduction edge less the substrate's.", "work_of_separation_J_per_m2": "The energy to part the interface into two relaxed slabs, with the film still strained.", "shortest_distance_across_A": "The shortest distance between an atom of the substrate and one of the film.", "interface_dipole_eV": "How far joining raises the film's levels against the substrate's, from where a common vacuum level puts them."}, "search": ["the learned potential PET-MAD, with D3's dispersion, relaxed 32 placings, and has a work of separation of 0.35 J/m² for this one", "AgAuF₄(101) is made neutral by a partly filled outer plane, and ends, before relaxing and in 2 cells of its face, in F, AuF at 1.4 Å, F at 1.7 Å, Ag₂F₂ at 2.6 Å", "BN ends, before relaxing and in one cell of its face, in BN, BN at 3.2 Å"], "other_endings": [], "bonding": "shortest distance across 2.70 Å (B–F, the film's atom first); contacts within 1.17 times their covalent radii and 0.7 Å of both atoms' shortest: none", "structure": {"cell_A": [[2.812, 6.089, 0.0], [-8.435, 6.089, 0.0], [0.0, 0.0, 60.48]], "symbols": "F F Au F F F Ag Ag F F F Au Au F F F F Ag Ag F F F F Au Au F F F F Ag Ag F F F F Au Au F F F F Ag Ag F F F F Au Au F F F F Ag Ag F F F F Au Au F F F F Ag Ag F F F F Au Au F F F F Ag Ag F F F F Au Au F F F F Ag Ag F F F F Au Au F F F F Ag Ag F F F F Au Au F F F Ag Ag F F F Au F F B N B N B N B N B N B N B N B N B N B N B N B N B N B N B N B N B N B N B N B N B N B N B N B N B N B N B N B N B N B N B N B N B N B N B N B N B N B N B N B N B N B N B N B N B N B N B N B N B N B N B N B N B N B N B N B N B N B N B N B N B N B N B N B N B N B N B N B N B N B N B N B N", "substrate_atoms": 120, "positions_from_the_learned_potential_A": [[-4.51, 5.93, 7.27], [-4.56, 3.49, 8.45], [-5.53, 5.15, 8.66], [-6.52, 6.8, 8.92], [-1.24, 1.21, 9.61], [-3.78, 7.2, 9.75], [-2.95, 2.69, 9.86], [-5.6, 8.77, 9.88], [-3.83, 10.41, 10.07], [-3.68, 4.74, 10.95], [1.74, 4.8, 10.81], [-2.78, 6.44, 11.2], [-0.15, 0.43, 11.02], [-1.87, 8.13, 11.46], [0.8, 2.13, 11.25], [-1.89, 2.55, 12.15], [-4.68, 8.58, 12.17], [-5.69, 4.15, 12.36], [0.03, 4.1, 12.41], [-7.52, 5.78, 12.49], [-1.77, 5.68, 12.68], [-4.7, 6.14, 13.45], [0.96, 6.2, 13.45], [-5.64, 7.83, 13.68], [-0.02, 7.87, 13.68], [-3.82, 3.45, 13.9], [-6.58, 9.52, 13.91], [-0.98, 3.86, 14.68], [-3.79, 9.95, 14.68], [-2.81, 5.49, 14.94], [-5.62, 11.58, 14.94], [-6.61, 7.11, 15.21], [-0.98, 7.11, 15.21], [-3.79, 7.5, 15.96], [-0.98, 1.41, 15.96], [-2.81, 9.18, 16.19], [0.0, 3.09, 16.19], [-4.64, 4.77, 16.42], [0.98, 4.77, 16.42], [-1.83, 5.16, 17.17], [-4.64, 11.25, 17.17], [-5.62, 6.79, 17.44], [0.0, 6.79, 17.44], [0.98, 2.32, 17.7], [-1.83, 8.41, 17.7], [-4.64, 8.8, 18.45], [-1.83, 2.71, 18.45], [-5.62, 10.48, 18.68], [-2.81, 4.39, 18.68], [-3.79, 6.07, 18.92], [1.83, 6.07, 18.92], [-0.98, 6.46, 19.67], [-6.61, 6.46, 19.67], [-2.81, 8.08, 19.93], [0.0, 1.99, 19.93], [-6.61, 9.71, 20.19], [-3.79, 3.62, 20.19], [-3.79, 10.1, 20.94], [-0.98, 4.01, 20.94], [-5.62, 5.69, 21.18], [0.0, 5.69, 21.18], [-4.64, 7.37, 21.41], [0.98, 7.37, 21.41], [-1.83, 7.76, 22.16], [-7.45, 7.76, 22.16], [-5.62, 9.38, 22.42], [-2.81, 3.29, 22.42], [0.98, 4.91, 22.69], [-4.64, 4.91, 22.69], [-4.64, 11.39, 23.44], [-1.83, 5.3, 23.44], [0.0, 0.9, 23.67], [-2.81, 6.99, 23.67], [-3.79, 8.67, 23.9], [-0.98, 2.58, 23.9], [-3.79, 2.97, 24.65], [-6.61, 9.06, 24.65], [-5.62, 4.59, 24.92], [0.0, 4.59, 24.92], [1.83, 6.21, 25.18], [-3.79, 6.21, 25.18], [-6.61, 6.6, 25.93], [-0.98, 6.6, 25.93], [-5.62, 8.28, 26.17], [-2.81, 2.19, 26.17], [-4.64, 9.97, 26.4], [-1.83, 3.88, 26.4], [-4.64, 4.27, 27.15], [0.98, 4.27, 27.15], [-5.62, 11.98, 27.41], [-2.81, 5.89, 27.41], [-1.83, 1.42, 27.68], [-4.64, 7.51, 27.68], [-7.45, 7.94, 28.45], [-1.82, 7.91, 28.43], [-0.0, 3.52, 28.67], [-2.76, 9.6, 28.68], [-6.51, 5.2, 28.93], [-1.0, 5.18, 28.93], [-3.74, 5.65, 30.18], [1.75, 5.71, 29.72], [-5.54, 7.22, 29.93], [-0.04, 7.29, 29.95], [-0.96, 2.76, 30.21], [-3.7, 8.79, 30.19], [-6.55, 9.28, 30.85], [-3.56, 3.16, 31.34], [-5.6, 10.95, 31.11], [-2.59, 4.85, 31.54], [-7.45, 6.56, 31.33], [-1.61, 6.54, 31.69], [-3.9, 6.8, 33.33], [0.12, 2.45, 32.38], [-2.73, 8.63, 32.48], [-1.46, 4.03, 32.92], [-4.52, 10.09, 32.45], [-5.16, 4.52, 33.84], [-5.76, 6.37, 33.65], [-6.3, 8.23, 33.57], [-7.63, 6.04, 34.06], [-4.48, 5.6, 53.2], [-5.35, 4.41, 53.21], [-5.34, 4.42, 49.83], [-4.48, 5.61, 49.83], [-4.49, 5.61, 46.44], [-5.35, 4.42, 46.44], [-5.35, 4.42, 43.19], [-4.49, 5.61, 43.19], [-4.51, 5.6, 39.79], [-5.37, 4.42, 39.79], [-5.37, 4.45, 36.46], [-4.51, 5.64, 36.51], [-4.25, 8.14, 53.2], [-5.11, 6.95, 53.21], [-5.11, 6.95, 49.83], [-4.25, 8.14, 49.83], [-4.26, 8.14, 46.44], [-5.12, 6.96, 46.44], [-5.12, 6.96, 43.19], [-4.25, 8.14, 43.19], [-4.27, 8.14, 39.79], [-5.13, 6.95, 39.8], [-5.14, 6.99, 36.5], [-4.28, 8.17, 36.47], [-4.02, 10.67, 53.2], [-4.88, 9.49, 53.21], [-4.87, 9.49, 49.83], [-4.01, 10.68, 49.83], [-4.02, 10.68, 46.44], [-4.88, 9.49, 46.44], [-4.88, 9.49, 43.19], [-4.02, 10.68, 43.19], [-4.04, 10.68, 39.79], [-4.9, 9.49, 39.79], [-4.9, 9.52, 36.47], [-4.04, 10.71, 36.5], [-6.59, 7.12, 53.2], [-7.46, 5.93, 53.21], [-7.45, 5.94, 49.83], [-6.59, 7.13, 49.83], [-6.6, 7.13, 46.44], [-7.46, 5.94, 46.44], [-7.46, 5.94, 43.19], [-6.6, 7.13, 43.19], [-6.61, 7.13, 39.79], [-7.47, 5.94, 39.8], [-7.48, 5.97, 36.47], [-6.62, 7.16, 36.52], [-6.36, 9.66, 53.2], [-7.22, 8.47, 53.21], [-7.22, 8.48, 49.83], [-6.36, 9.67, 49.83], [-6.36, 9.67, 46.44], [-7.23, 8.48, 46.44], [-7.22, 8.48, 43.19], [-6.36, 9.67, 43.19], [-6.38, 9.67, 39.79], [-7.24, 8.48, 39.79], [-7.24, 8.51, 36.47], [-6.38, 9.69, 36.47], [2.31, 6.11, 53.2], [1.45, 4.92, 53.21], [1.45, 4.92, 49.83], [2.31, 6.11, 49.83], [2.3, 6.11, 46.44], [1.44, 4.93, 46.44], [1.44, 4.93, 43.19], [2.31, 6.11, 43.19], [2.29, 6.12, 39.79], [1.43, 4.93, 39.79], [1.42, 4.95, 36.47], [2.28, 6.14, 36.5], [-0.27, 2.55, 53.2], [-1.13, 1.37, 53.21], [-1.13, 1.37, 49.83], [-0.26, 2.56, 49.83], [-0.27, 2.56, 46.44], [-1.14, 1.37, 46.44], [-1.13, 1.37, 43.19], [-0.27, 2.56, 43.19], [-0.29, 2.56, 39.79], [-1.15, 1.38, 39.79], [-1.15, 1.4, 36.45], [-0.29, 2.59, 36.45], [-0.03, 5.09, 53.2], [-0.9, 3.9, 53.21], [-0.89, 3.91, 49.83], [-0.03, 5.1, 49.83], [-0.04, 5.1, 46.44], [-0.9, 3.91, 46.44], [-0.9, 3.91, 43.19], [-0.04, 5.1, 43.19], [-0.05, 5.1, 39.79], [-0.92, 3.91, 39.79], [-0.92, 3.94, 36.43], [-0.06, 5.12, 36.44], [0.2, 7.63, 53.2], [-0.66, 6.44, 53.21], [-0.66, 6.45, 49.83], [0.2, 7.64, 49.83], [0.2, 7.64, 46.44], [-0.67, 6.45, 46.44], [-0.66, 6.45, 43.19], [0.2, 7.64, 43.19], [0.18, 7.64, 39.79], [-0.68, 6.45, 39.8], [-0.69, 6.48, 36.43], [0.18, 7.66, 36.43], [-2.38, 4.08, 53.2], [-3.24, 2.89, 53.21], [-3.23, 2.9, 49.83], [-2.37, 4.08, 49.83], [-2.38, 4.08, 46.44], [-3.24, 2.9, 46.44], [-3.24, 2.9, 43.19], [-2.38, 4.08, 43.19], [-2.4, 4.08, 39.79], [-3.26, 2.9, 39.8], [-3.27, 2.93, 36.44], [-2.41, 4.12, 36.44], [-2.14, 6.61, 53.2], [-3.0, 5.43, 53.21], [-3.0, 5.43, 49.83], [-2.14, 6.62, 49.83], [-2.15, 6.62, 46.44], [-3.01, 5.43, 46.44], [-3.01, 5.43, 43.19], [-2.14, 6.62, 43.19], [-2.16, 6.62, 39.79], [-3.03, 5.43, 39.8], [-3.03, 5.47, 36.45], [-2.17, 6.65, 36.44], [-1.91, 9.15, 53.2], [-2.77, 7.96, 53.21], [-2.77, 7.97, 49.83], [-1.9, 9.16, 49.83], [-1.91, 9.16, 46.44], [-2.78, 7.97, 46.44], [-2.77, 7.97, 43.19], [-1.91, 9.16, 43.19], [-1.93, 9.16, 39.79], [-2.79, 7.97, 39.79], [-2.8, 8.0, 36.45], [-1.93, 9.18, 36.46]], "relaxed_positions_A": [[-4.51, 5.93, 7.27], [-4.56, 3.49, 8.45], [-5.53, 5.15, 8.66], [-6.52, 6.8, 8.92], [-1.24, 1.21, 9.61], [-3.78, 7.2, 9.75], [-2.95, 2.69, 9.86], [-5.6, 8.77, 9.88], [-3.83, 10.41, 10.07], [-3.68, 4.74, 10.95], [1.74, 4.8, 10.81], [-2.78, 6.44, 11.2], [-0.15, 0.43, 11.02], [-1.87, 8.13, 11.46], [0.8, 2.13, 11.25], [-1.89, 2.55, 12.15], [-4.68, 8.58, 12.17], [-5.69, 4.15, 12.36], [0.03, 4.1, 12.41], [-7.52, 5.78, 12.49], [-1.77, 5.68, 12.68], [-4.7, 6.14, 13.45], [0.96, 6.2, 13.45], [-5.64, 7.83, 13.68], [-0.02, 7.87, 13.68], [-3.82, 3.45, 13.9], [-6.58, 9.52, 13.91], [-0.98, 3.86, 14.68], [-3.79, 9.95, 14.68], [-2.81, 5.49, 14.94], [-5.62, 11.58, 14.94], [-6.61, 7.11, 15.21], [-0.98, 7.11, 15.21], [-3.79, 7.5, 15.96], [-0.98, 1.41, 15.96], [-2.81, 9.18, 16.19], [0.0, 3.09, 16.19], [-4.64, 4.77, 16.42], [0.98, 4.77, 16.42], [-1.83, 5.16, 17.17], [-4.64, 11.25, 17.17], [-5.62, 6.79, 17.44], [0.0, 6.79, 17.44], [0.98, 2.32, 17.7], [-1.83, 8.41, 17.7], [-4.64, 8.8, 18.45], [-1.83, 2.71, 18.45], [-5.62, 10.48, 18.68], [-2.81, 4.39, 18.68], [-3.79, 6.07, 18.92], [1.83, 6.07, 18.92], [-0.98, 6.46, 19.67], [-6.61, 6.46, 19.67], [-2.81, 8.08, 19.93], [0.0, 1.99, 19.93], [-6.61, 9.71, 20.19], [-3.79, 3.62, 20.19], [-3.79, 10.1, 20.94], [-0.98, 4.01, 20.94], [-5.62, 5.69, 21.18], [0.0, 5.69, 21.18], [-4.64, 7.37, 21.41], [0.98, 7.37, 21.41], [-1.83, 7.76, 22.16], [-7.45, 7.76, 22.16], [-5.62, 9.38, 22.42], [-2.81, 3.29, 22.42], [0.98, 4.91, 22.69], [-4.64, 4.91, 22.69], [-4.64, 11.39, 23.44], [-1.83, 5.3, 23.44], [0.0, 0.9, 23.67], [-2.81, 6.99, 23.67], [-3.79, 8.67, 23.9], [-0.98, 2.58, 23.9], [-3.79, 2.97, 24.65], [-6.61, 9.06, 24.65], [-5.62, 4.59, 24.92], [0.0, 4.59, 24.92], [1.83, 6.21, 25.18], [-3.79, 6.21, 25.18], [-6.61, 6.6, 25.93], [-0.98, 6.6, 25.93], [-5.62, 8.28, 26.17], [-2.81, 2.19, 26.17], [-4.64, 9.97, 26.4], [-1.83, 3.88, 26.4], [-4.64, 4.27, 27.15], [0.98, 4.27, 27.15], [-5.62, 11.98, 27.41], [-2.81, 5.89, 27.41], [-1.83, 1.42, 27.68], [-4.64, 7.51, 27.68], [-7.44, 7.92, 28.41], [-1.82, 7.89, 28.4], [0.0, 3.49, 28.65], [-2.77, 9.57, 28.66], [-6.53, 5.17, 28.89], [-1.0, 5.15, 28.88], [-3.74, 5.66, 29.99], [1.66, 5.68, 29.63], [-5.55, 7.22, 29.94], [-0.03, 7.3, 29.93], [-0.94, 2.7, 30.17], [-3.72, 8.75, 30.15], [-6.58, 9.29, 30.79], [-3.6, 3.19, 31.17], [-5.62, 10.97, 30.99], [-2.59, 4.86, 31.37], [-7.52, 6.59, 31.12], [-1.6, 6.53, 31.54], [-3.8, 6.78, 33.19], [0.12, 2.35, 32.5], [-2.72, 8.66, 32.5], [-1.44, 4.02, 32.69], [-4.47, 10.17, 32.29], [-5.15, 4.58, 33.63], [-5.69, 6.45, 33.49], [-6.14, 8.32, 33.38], [-7.59, 6.23, 33.77], [-4.48, 5.63, 53.0], [-5.34, 4.44, 53.01], [-5.34, 4.45, 49.63], [-4.48, 5.64, 49.63], [-4.49, 5.64, 46.24], [-5.35, 4.45, 46.24], [-5.35, 4.45, 42.99], [-4.49, 5.64, 42.99], [-4.51, 5.6, 39.73], [-5.37, 4.41, 39.73], [-5.37, 4.45, 36.45], [-4.51, 5.64, 36.47], [-4.25, 8.17, 53.0], [-5.11, 6.98, 53.01], [-5.11, 6.99, 49.63], [-4.24, 8.17, 49.63], [-4.25, 8.17, 46.24], [-5.12, 6.99, 46.24], [-5.11, 6.99, 42.99], [-4.25, 8.17, 42.99], [-4.28, 8.14, 39.73], [-5.14, 6.95, 39.73], [-5.13, 6.99, 36.48], [-4.27, 8.18, 36.45], [-4.01, 10.7, 53.0], [-4.88, 9.52, 53.01], [-4.87, 9.52, 49.63], [-4.01, 10.71, 49.63], [-4.02, 10.71, 46.24], [-4.88, 9.52, 46.24], [-4.88, 9.52, 42.99], [-4.02, 10.71, 42.99], [-4.04, 10.68, 39.73], [-4.91, 9.49, 39.73], [-4.9, 9.53, 36.45], [-4.04, 10.72, 36.46], [-6.59, 7.15, 53.0], [-7.45, 5.96, 53.01], [-7.45, 5.97, 49.63], [-6.59, 7.16, 49.63], [-6.6, 7.16, 46.24], [-7.46, 5.97, 46.24], [-7.46, 5.97, 42.99], [-6.59, 7.16, 42.99], [-6.62, 7.13, 39.73], [-7.48, 5.94, 39.73], [-7.48, 5.98, 36.46], [-6.61, 7.17, 36.48], [-6.36, 9.69, 53.0], [-7.22, 8.5, 53.01], [-7.22, 8.51, 49.63], [-6.35, 9.7, 49.63], [-6.36, 9.7, 46.24], [-7.22, 8.51, 46.24], [-7.22, 8.51, 42.99], [-6.36, 9.7, 42.99], [-6.39, 9.66, 39.73], [-7.25, 8.47, 39.73], [-7.24, 8.51, 36.44], [-6.38, 9.7, 36.44], [2.31, 6.14, 53.0], [1.45, 4.95, 53.01], [1.45, 4.96, 49.63], [2.32, 6.14, 49.63], [2.31, 6.14, 46.24], [1.44, 4.96, 46.24], [1.45, 4.96, 42.99], [2.31, 6.14, 42.99], [2.28, 6.11, 39.73], [1.42, 4.92, 39.73], [1.43, 4.96, 36.44], [2.29, 6.15, 36.46], [-0.26, 2.59, 53.0], [-1.13, 1.4, 53.01], [-1.12, 1.4, 49.63], [-0.26, 2.59, 49.63], [-0.27, 2.59, 46.24], [-1.13, 1.4, 46.24], [-1.13, 1.4, 42.99], [-0.27, 2.59, 42.99], [-0.29, 2.56, 39.73], [-1.16, 1.37, 39.73], [-1.15, 1.41, 36.43], [-0.29, 2.6, 36.41], [-0.03, 5.12, 53.0], [-0.89, 3.93, 53.01], [-0.89, 3.94, 49.63], [-0.03, 5.13, 49.63], [-0.04, 5.13, 46.24], [-0.9, 3.94, 46.24], [-0.9, 3.94, 42.99], [-0.03, 5.13, 42.99], [-0.06, 5.09, 39.73], [-0.92, 3.91, 39.73], [-0.92, 3.95, 36.42], [-0.05, 5.13, 36.43], [0.2, 7.66, 53.0], [-0.66, 6.47, 53.01], [-0.65, 6.48, 49.63], [0.21, 7.67, 49.63], [0.2, 7.67, 46.24], [-0.66, 6.48, 46.24], [-0.66, 6.48, 42.99], [0.2, 7.67, 42.99], [0.18, 7.63, 39.73], [-0.69, 6.44, 39.73], [-0.68, 6.48, 36.43], [0.18, 7.67, 36.42], [-2.37, 4.11, 53.0], [-3.24, 2.92, 53.01], [-3.23, 2.93, 49.63], [-2.37, 4.11, 49.63], [-2.38, 4.11, 46.24], [-3.24, 2.93, 46.24], [-3.24, 2.93, 42.99], [-2.38, 4.12, 42.99], [-2.4, 4.08, 39.73], [-3.26, 2.89, 39.73], [-3.26, 2.93, 36.43], [-2.4, 4.12, 36.42], [-2.14, 6.65, 53.0], [-3.0, 5.46, 53.01], [-3.0, 5.46, 49.63], [-2.14, 6.65, 49.63], [-2.14, 6.65, 46.24], [-3.01, 5.46, 46.24], [-3.0, 5.46, 42.99], [-2.14, 6.65, 42.99], [-2.17, 6.62, 39.73], [-3.03, 5.43, 39.73], [-3.03, 5.47, 36.44], [-2.16, 6.66, 36.43], [-1.9, 9.18, 53.0], [-2.77, 7.99, 53.01], [-2.76, 8.0, 49.63], [-1.9, 9.19, 49.63], [-1.91, 9.19, 46.24], [-2.77, 8.0, 46.24], [-2.77, 8.0, 42.99], [-1.91, 9.19, 42.99], [-1.93, 9.15, 39.73], [-2.8, 7.97, 39.73], [-2.79, 8.01, 36.44], [-1.93, 9.19, 36.44]], "largest_force_eV_per_A": 0.172}, "notes_on_the_results": {"warnings": ["The interface has rearranged, moving an atom of F in AgAuF₄ by 1.9 Å. The work includes that, and another search could end elsewhere."]}, "run_times": ["structure search with the learned potential PET-MAD and D3 (264 atoms): 1,044 s on 16 vCPUs (AMD EPYC).", "r²SCAN+rVV10 potentials and edges of a bulk crystal in our DFT code, 2 runs (4 to 12 atoms): 3 to 5 s each on 16 vCPUs (AMD EPYC).", "HSE06 band edges of a bulk crystal in our DFT code, 2 runs (4 to 12 atoms): 4 to 8 s each on 16 vCPUs (AMD EPYC).", "r²SCAN+rVV10 relaxation of a slab in our DFT code, 3 runs (120 to 264 atoms): 43 to 2,290 s each on 16 vCPUs (AMD EPYC).", "r²SCAN+rVV10 single point of a slab in our DFT code, 3 runs (120 to 264 atoms): 70 to 262 s each on 16 vCPUs (AMD EPYC, Intel Xeon)."]}